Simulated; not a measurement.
{"property": "binding of a point defect to a dislocation", "host": "Mo", "host_structure": "bcc", "dislocation": "1/2⟨111⟩ edge dislocation", "burgers_vector": "1/2⟨111⟩, 2.71 Å long", "line": "⟨112⟩", "glide_plane": "{110}", "defect": "interstitial C", "series": ["Interstitials at the 1/2⟨111⟩ edge dislocation in Mo, by defect", "Interstitial C at the dislocations of Mo, by dislocation", "Interstitial C at the 1/2⟨111⟩ edge dislocation in bcc elements, by host"], "definition": "The defect's energy in the perfect crystal less that at its best place found at the core, each over the same cell without it, so that a positive value means attraction. The defect is defined by the atoms added and removed, and may take any shape.", "cell": "A periodic cell of 609 atoms, 7.7 Å long along the line, has two straight dislocations of opposite sign. Each lies 24 Å from the nearest other, and the cell was strained to cancel its mean normal stresses across the line, which leaves shear stresses of up to 0.1 GPa. One dislocation takes the defect.", "method": "Plane-wave PAW DFT in our DFT code, at 0 K, with no vibrations or spin–orbit coupling. Every run has a cutoff of 330 eV (the middle of its fade, and below the program's default for many elements) and Gaussian smearing of 0.25 eV. PBEsol relaxed the structures, at its own lattice. The values in r²SCAN and RPBE are single points on those, scaled to each one's own volume. Each supercell's energy follows our DFT code's search for lower electronic states, magnetic ones included. The reference is a perfect supercell of 216 atoms with the same length along the line. Forces are under 0.02 eV/Å, with the atoms over 11 Å across the line from the defect held, on a 1×1×2 k-mesh that is shifted by a quarter step. Half-shifted meshes of 2×2×8 and 3×3×8 in the two cells, run from the same moments with no new search, change PBEsol's binding by +0.05 eV, which is added to each method's value. They also decide between places within 0.08 eV.", "search": "At the core the learned potential PET-MAD made 88 relaxations, from unlike hollows and other places and from random leaps. DFT relaxed 3 structures: the lowest of those. The perfect crystal was searched likewise, with 1 in DFT.", "known_errors": "This kind of calculation narrowly missed its check against measurements. r²SCAN gave 9 of 13 bindings within a factor of 1.5 (median error 18%), while H in Al, N in Fe, O in Ta and Ag in Al were 36 to 70% too weak. Differences between like cases had 13 of 16 signs right, but a median error of 53%, where 50% was allowed. That covers only the hosts Al, Fe, Ni, Cu, Ag, Ta and W. In a test with embedded-atom potentials, this cell bound a vacancy 6% more strongly in W and 2% more strongly in Fe than a cell over twice as wide. In 5 DFT repeats, a line at least half as long again changed the binding by 0.015 eV (3%) on average. In 11 random cases, a search twice as wide and from another seed changed none by over 0.03 eV (3%). On nine bindings in Al, Cu, Mo and W, eight of them in smaller cells, r²SCAN in VASP differed by 0.012 eV (2%) on average, and by at most 0.035 eV (9%). On 27 in Al, Nb and Ta it differed by 0.029 eV (4%) on average, and most for Fe, whose moments differed too: by 0.12 eV (14%) in Ta, and by 0.23 eV in Nb, where our DFT code found no binding. In 58 tests of r²SCAN, PBEsol and RPBE on small cells, these settings gave forces within 0.5% of those at 600 eV with the default cores.", "binding_energy_eV": {"PBEsol": 1.64, "r²SCAN": 1.69, "RPBE": 1.52}, "agreement": "All find attraction. They span 0.17 eV, or 11% of their mean size.", "by_place": {"about": "PBEsol's binding at each unlike place that it relaxed, on the relaxations' mesh, plus the finer meshes' change of the best place's binding. So the other rows can be 0.1 eV off.", "columns": ["x from the core's middle (Å)", "y", "the clean site's volume (% over the crystal's)", "nearest atoms", "binding (eV)"], "rows": [[-1.3, 0.8, 5.1, "6 Mo at 2.05–2.23 Å", 1.64], [-1.3, 1.4, 6.5, "6 Mo at 2.06–2.37 Å", 1.42], [0.3, 1.4, 6.9, "7 Mo at 2.05–2.46 Å", 1.41]]}, "structures_in_PBEsol": {"about": "Of the main states. Atoms are given in Å from the guest, with z along the line, and at the core y normal to {110}. The crystal's nearest neighbours are 2.71 Å apart. An interstitial's clean site is the six nearest atoms of the clean cell. A Löwdin charge depends on its basis, and suits only a comparison of the two places.", "clean_core": {"atoms_unlike_the_crystal's_by_common_neighbour_analysis_in_7.67_ang_of_line": {"other": 12}}, "at_the_core": {"ang_from_the_core's_middle": 1.5, "side": "on the glide plane", "clean_site's_Voronoi_volume_percent_over_the_crystal's": 5.1, "nearest_atoms": "6 Mo at 2.05–2.23 Å", "host_atoms_that_moved_over_0.3_bonds": 0, "Lowdin_charge_e": -0.72, "moment_added_to_the_cell_muB": 0.0, "atoms": ["C 0.00 0.00 0.00", "Mo -1.71 1.02 0.51", "Mo 1.13 -1.55 -0.76", "Mo 1.79 0.90 0.63", "Mo -1.42 -1.38 -0.85", "Mo 0.29 0.92 -1.94", "Mo -0.51 -1.32 1.72", "Mo 1.94 -1.50 1.89", "Mo -0.43 3.12 -0.70", "Mo -0.68 1.00 3.13", "Mo -2.65 1.06 -2.05", "Mo 0.56 3.03 1.86", "Mo 0.29 -1.42 -3.34", "Mo -3.04 -1.18 1.78", "Mo 0.22 -3.67 0.53", "Mo 3.57 -1.36 -0.66", "Mo 2.52 3.03 -0.71"]}, "in_the_perfect_crystal": {"nearest_atoms": "6 Mo at 1.95–2.15 Å", "host_atoms_that_moved_over_0.3_bonds": 0, "Lowdin_charge_e": -0.7, "moment_added_to_the_cell_muB": 0.0, "atoms": ["C 0.00 0.00 0.00", "Mo 1.12 1.38 0.81", "Mo -1.13 -1.37 -0.81", "Mo 0.00 -1.08 1.85", "Mo 0.00 1.08 -1.85", "Mo 1.76 -1.07 -0.62", "Mo -1.76 1.07 0.62", "Mo -2.74 -1.13 1.88", "Mo 2.74 1.13 -1.88", "Mo -0.89 1.13 3.20", "Mo 0.89 -1.13 -3.21", "Mo 0.89 -3.34 0.62", "Mo -0.89 3.34 -0.62", "Mo 2.73 -1.09 1.94", "Mo -2.73 1.09 -1.94", "Mo -1.84 -3.39 0.64", "Mo 1.84 3.39 -0.64", "Mo 3.69 1.13 0.66", "Mo -3.69 -1.13 -0.67", "Mo -0.01 3.38 1.96", "Mo 0.01 -3.38 -1.97", "Mo 1.83 1.12 3.29", "Mo -1.83 -1.12 -3.29"]}}, "run_times": ["PBEsol relaxation of the host alone in the dipole's cell, with a search for lower electronic states, in our DFT code (609 atoms): 185 s on one H200.", "a search of a defect's sites and shapes, with the learned potential PET-MAD, 2 runs (216 to 609 atoms): 155 to 410 s each on 16 vCPUs (AMD EPYC).", "PBEsol relaxation of the defect in the dipole's cell, with a search for lower electronic states, in our DFT code, 3 runs (610 atoms): 169 to 178 s each on one H200.", "PBEsol single point of the host alone in the dipole's cell, on a finer mesh, in our DFT code (609 atoms): 98 s on one H100.", "PBEsol single point of the defect in the dipole's cell, on a finer mesh, in our DFT code (610 atoms): 85 s on one H200.", "r²SCAN single point of the defect in the dipole's cell, with a search for lower electronic states, in our DFT code (610 atoms): 342 s on one H200.", "r²SCAN single point of the host alone in the dipole's cell, with a search for lower electronic states, in our DFT code (609 atoms): 339 s on one H100.", "RPBE single point of the defect in the dipole's cell, with a search for lower electronic states, in our DFT code (610 atoms): 150 s on one H200.", "RPBE single point of the host alone in the dipole's cell, with a search for lower electronic states, in our DFT code (609 atoms): 151 s on one H200.", "PBEsol relaxation of the host alone in the perfect supercell, with a search for lower electronic states, in our DFT code (216 atoms): 730 s on 16 vCPUs (AMD EPYC).", "PBEsol relaxation of the defect in the perfect supercell, with a search for lower electronic states, in our DFT code (217 atoms): 1,231 s on 16 vCPUs (AMD EPYC).", "PBEsol single point of the host alone in the perfect supercell, on a finer mesh, in our DFT code (216 atoms): 25 s on one H200.", "PBEsol single point of the defect in the perfect supercell, on a finer mesh, in our DFT code (217 atoms): 28 s on one H200.", "r²SCAN single point of the defect in the perfect supercell, with a search for lower electronic states, in our DFT code (217 atoms): 1,360 s on 16 vCPUs (AMD EPYC).", "r²SCAN single point of the host alone in the perfect supercell, with a search for lower electronic states, in our DFT code (216 atoms): 1,361 s on 16 vCPUs (AMD EPYC).", "RPBE single point of the defect in the perfect supercell, with a search for lower electronic states, in our DFT code (217 atoms): 701 s on 16 vCPUs (AMD EPYC).", "RPBE single point of the host alone in the perfect supercell, with a search for lower electronic states, in our DFT code (216 atoms): 723 s on 16 vCPUs (AMD EPYC)."]}